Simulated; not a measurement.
{"material": "Pnma SrNbO₃(101) on Cmcm AgCuS(010)", "family": "metals on semiconductors and insulators", "design": {"substrate": "AgCuS", "film": "SrNbO3", "fit": 1}, "method": "One abrupt interface between two stoichiometric slabs in vacuum, at 0 K, with the film strained to the substrate. Indices are on the axes of each space group's standard setting. Each crystal was relaxed beforehand in r²SCAN+rVV10 in VASP. The learned potential PET-MAD ranked its faces and endings, and with D3 chose the arrangement, and but for magnetic metals and some other magnets set the film's thinning and inner displacements and each slab's far face, which DFT holds as they are. r²SCAN+rVV10 in our DFT code (PAW, 480 eV, dipole correction) relaxed up to 6 Å on each side of the interface, and the same atoms of each slab alone, for up to three pairs of endings. The values are those of the pair with the highest work of separation less the cost of its two cuts, which is the potential's less what the bare slabs gain in DFT. Band edges are those of the unstrained bulk crystals in HSE06, plus any spin–orbit shift from r²SCAN in VASP, lined up by the atoms' potentials in each slab's middle, and followed to the interface along any field there.", "check_against_measurements": {"summary": "The barriers were compared with published measurements on 249 pairs, whatever face was measured and with a pair's two barriers related by its measured gap, and were 0.45 eV off for electrons and 0.53 for holes (root mean square), with the largest misses on wide gaps. Their differences between two substrates under one metal beat predicting none, though for electrons only narrowly without the gaps of over 5 eV, but those between two metals on one substrate didn't: they were 0.44 eV off against 0.38, though 70% of those measured at 0.2 eV or more had the right sign. The works were compared with those of 62 pairs, mostly from liquid drops on ceramics or glass and then raised by 28% (the median by which the solid metals' calculated surface energies exceed their liquids' measured surface tensions), and were 0.76 J/m² too high on average, most of all on nitrides, SiC and diamond, and their differences were worse than predicting none (1.04 against 0.54 J/m²). The dipole is unchecked. Where two metals' barriers were calculated to differ by 0.65 eV or more, the measured difference was typically a third of that, so a ranking of metals is the calculation's, and may not hold in real contacts. The 25 electron barriers that were calculated at 0.6 eV or less, with 1.5 eV or more for holes, were 0.5 eV too low on average. About a fifth of the library was added after this comparison: most of its magnets, ordered alloys and semimetals, every crystal of over 24 atoms, and those with Pr, Nd or a noble gas. Eleven electron barriers with those metals, seven of them Cr's, were then 0.77 eV off, or 0.43 without Cr on BN, which was 2.2 eV too low. Three more were stopped unfinished.", "properties": {"electron barrier": {"bar": "missed, with an error in a change of substrate of 0.63 eV, against a bar of 0.40 and 1.31 for predicting no change", "least_change_taken_as_resolved": "0.65 eV"}, "hole barrier": {"bar": "missed, with an error in a change of substrate of 0.80 eV, against a bar of 0.40 and 1.71 for predicting no change", "least_change_taken_as_resolved": "0.8 eV"}}, "failed": {"a barrier's change between two metals on one substrate": "an error of 0.44 eV, against a bar of 0.40 and 0.38 for predicting no change", "work of separation": "an error in a change of 1.04 J/m², against a bar of 0.45 and 0.54 for predicting no change"}}, "known_limit": "Against measurements of liquid metals on crystals with a gap, this method's works of separation did worse than predicting no change. They are those of ideal, clean faces, and can be many times the measured ones, above all on diamond, SiC and nitrides.", "warnings": ["SrNbO₃ is taken to have no magnetic order, and so has no spin here, whether or not r²SCAN would give it a moment.", "Nothing tests how far the two crystals would react in time, or whether this interface could be grown. Other faces, endings or oxygen contents can give very different values."], "caution": "Some of these results are doubtful; see the notes after them.", "substrate": {"formula": "AgCuS", "space_group": "Cmcm", "lattice_lengths_A": [3.934, 6.718, 8.112], "face": "(010)", "cells_in_the_ending": 1, "outer_planes_before_relaxing": "S, Ag₂Cu at 1.3 Å, Cu at 1.6 Å, S at 2.7 Å", "on_the_relaxed_bare_face": "each element's outermost atom lies at a depth of 0.0 Å for S, 1.0 Å for Cu and 1.3 Å for Ag", "hse06_gap_eV": 1.13, "r2scan_rvv10_gap_without_spin_orbit_coupling_eV": 0.47, "spin_orbit_coupling_included": true, "bare_ionisation_energy_eV": 5.84, "bare_electron_affinity_eV": 4.71}, "film": {"formula": "SrNbO3", "space_group": "Pnma", "lattice_lengths_A": [5.676, 8.051, 5.684], "face": "(101)", "cells_in_the_ending": 1, "outer_planes_before_relaxing": "Sr₄O₄, Nb₄O₄ at 2.0 Å, O₄ at 2.2 Å", "on_the_relaxed_bare_face": "each element's outermost atom lies at a depth of 0.0 Å for O, 0.0 Å for Sr and 1.9 Å for Nb", "note": "The lattice lengths are the unstrained crystal's, and the bare levels the strained film's.", "bare_work_function_eV": 2.34}, "fit": "1 cell of SrNbO₃(101) on 2 of AgCuS(010), with [10-1] along [100], in 63.8 Å² and 144 atoms; the film is strained by +0.8% and −2.1% in the plane and +0.4% along its normal", "values": {"electron_barrier_eV": 0.24, "hole_barrier_eV": 0.89, "work_of_separation_J_per_m2": 1.32, "shortest_distance_across_A": 2.76, "interface_dipole_eV": -2.61}, "standard_errors": {"work_of_separation_J_per_m2": 0.08, "electron_barrier_eV": 0.14, "hole_barrier_eV": 0.14, "interface_dipole_eV": 0.35, "shortest_distance_across_A": 0.2}, "definitions": {"electron_barrier_eV": "The substrate's conduction edge less the Fermi level.", "hole_barrier_eV": "The Fermi level less the substrate's valence edge.", "work_of_separation_J_per_m2": "The energy to part the interface into two relaxed slabs, with the film still strained.", "shortest_distance_across_A": "The shortest distance between an atom of the substrate and one of the film.", "interface_dipole_eV": "How far joining raises the film's levels against the substrate's, from where a common vacuum level puts them.", "standard_errors": "Rough allowances for tied endings, a field in a slab, charge in r²SCAN's bands or a semimetal's gap on the k-mesh. They aren't statistical, and leave out the method's own error."}, "search": ["the learned potential PET-MAD, with D3's dispersion, relaxed 30 placings of 3 pairs of endings, and has a work of separation of 1.34 J/m² for this one", "AgCuS ends, before relaxing and in one cell of its face, in S, Ag₂Cu at 1.3 Å, Cu at 1.6 Å, S at 2.7 Å", "SrNbO₃ ends, before relaxing and in one cell of its face, in Sr₄O₄, Nb₄O₄ at 2.0 Å, O₄ at 2.2 Å"], "other_endings": ["in the same DFT with SrNbO₃ ending in Nb₄O₄, O₄ at 0.4 Å, Sr₄O₄ at 2.2 Å, which ranks 0.18 J/m² behind: electron barrier 0.52 eV, hole barrier 0.61 eV, dipole −3.14 eV and work of separation 1.16 J/m², with a bare work function of 2.09 eV for SrNbO₃ and Nb–S nearest across (its joined cell's furthest atom, of Cu, moved 1.25 Å; less sure, for charge in r²SCAN's own bands, a rearranged joined cell and a rearranged bare slab)", "in the same DFT with SrNbO₃ ending in Sr₂O₂, Nb₄O₄ at 1.9 Å, O₄ at 2.2 Å (the cut goes through a plane of Sr₄O₄, and leaves it partly filled, with Sr₂O₂), which ranks 0.27 J/m² behind: electron barrier 0.11 eV, hole barrier 1.02 eV, dipole −1.92 eV and work of separation 1.16 J/m², with a bare work function of 2.90 eV for SrNbO₃ and O–Ag nearest across (its joined cell's furthest atom, of S, moved 1.64 Å; less sure, for a rearranged joined cell and a rearranged bare slab)", "another pair of endings ties with the first, in this ranking or in the potential's alone, so its values could have come first"], "bonding": "shortest distance across 2.76 Å (O–Ag, the film's atom first); contacts within 1.17 times their covalent radii and 0.7 Å of both atoms' shortest: Sr–S 6.3 per nm² at 2.95–3.02 Å, Sr–Cu 4.7 per nm² at 3.30–3.61 Å, Sr–Ag 3.1 per nm² at 3.41–3.43 Å", "structure": {"cell_A": [[7.868, 0.0, 0.0], [0.0, 8.112, 0.0], [0.0, 0.0, 50.4]], "symbols": "S Cu Ag Ag Cu S S Cu Ag Ag Cu S S Cu Ag Ag Cu S S Cu Ag Ag Cu S S Cu Ag Ag Cu S S Cu Ag Ag Cu S S Cu Ag Ag Cu S S Cu Ag Ag Cu S S Cu Ag Ag Cu S S Cu Ag Ag Cu S S Cu Ag Ag Cu S S Cu Ag Ag Cu S S Cu Ag Ag Cu S S Cu Ag Ag Cu S O O O O Nb Nb Nb Nb O O O O Sr Sr O O O O Sr Sr O O O O Nb Nb Nb Nb O O O O Sr Sr O O O O Sr Sr O O O O Nb Nb Nb Nb O O O O Sr Sr O O O O Sr Sr", "substrate_atoms": 84, "positions_from_the_learned_potential_A": [[0.01, 6.08, 7.62], [1.98, 6.08, 8.68], [0.01, 4.11, 9.04], [0.01, 8.04, 9.05], [1.97, 2.01, 9.57], [3.94, 2.03, 10.33], [1.97, 6.08, 11.02], [3.94, 6.08, 12.1], [1.97, 4.08, 12.42], [1.97, 8.08, 12.44], [3.93, 2.02, 12.65], [1.97, 2.03, 13.74], [3.93, 6.08, 14.38], [1.97, 6.08, 15.47], [0.0, 4.06, 15.74], [0.0, 0.0, 15.74], [1.97, 2.03, 16.02], [0.0, 2.03, 17.1], [1.97, 6.08, 17.74], [0.0, 6.08, 18.82], [1.97, 4.06, 19.1], [1.97, 0.0, 19.1], [0.0, 2.03, 19.38], [1.97, 2.03, 20.46], [0.0, 6.08, 21.1], [1.97, 6.08, 22.18], [0.0, 4.06, 22.46], [0.0, 0.0, 22.46], [1.97, 2.03, 22.74], [0.0, 2.03, 23.82], [1.97, 6.08, 24.46], [0.0, 6.02, 25.52], [2.03, 4.04, 25.8], [1.9, 8.09, 25.86], [0.01, 2.06, 26.09], [1.97, 2.02, 27.19], [7.74, 6.02, 27.85], [1.97, 6.03, 28.33], [7.79, 4.02, 29.22], [0.0, 7.99, 29.27], [1.98, 2.0, 29.41], [0.01, 1.96, 30.52], [3.95, 6.08, 7.62], [5.91, 6.08, 8.68], [3.95, 4.11, 9.04], [3.94, 8.04, 9.05], [5.91, 2.01, 9.57], [0.0, 2.03, 10.33], [5.91, 6.08, 11.02], [0.01, 6.08, 12.1], [5.91, 4.08, 12.42], [5.9, 8.08, 12.44], [7.87, 2.02, 12.65], [5.9, 2.03, 13.74], [7.87, 6.08, 14.38], [5.9, 6.08, 15.47], [3.93, 4.06, 15.74], [3.93, 0.0, 15.74], [5.9, 2.03, 16.02], [3.93, 2.03, 17.1], [5.9, 6.08, 17.74], [3.93, 6.08, 18.82], [5.9, 4.06, 19.1], [5.9, 0.0, 19.1], [3.93, 2.03, 19.38], [5.9, 2.03, 20.46], [3.93, 6.08, 21.1], [5.9, 6.08, 22.18], [3.93, 4.06, 22.46], [3.93, 0.0, 22.46], [5.9, 2.03, 22.74], [3.93, 2.03, 23.82], [5.9, 6.08, 24.46], [3.93, 6.11, 25.52], [5.85, 3.99, 25.7], [5.96, 0.03, 25.74], [3.93, 1.98, 26.09], [5.91, 2.01, 27.17], [4.08, 6.08, 27.86], [5.91, 6.04, 29.17], [4.0, 4.03, 29.17], [3.97, 8.0, 29.33], [5.91, 1.94, 29.39], [3.94, 2.0, 30.52], [1.99, 7.9, 42.78], [1.99, 3.87, 42.78], [0.04, 1.83, 42.63], [3.98, 5.88, 42.63], [3.95, 3.86, 42.61], [0.04, 3.85, 42.61], [0.04, 7.93, 42.61], [3.95, 7.91, 42.61], [3.95, 1.83, 42.57], [0.01, 5.88, 42.57], [5.93, 7.93, 42.57], [5.93, 3.84, 42.57], [1.99, 5.88, 40.8], [5.92, 5.88, 40.81], [3.81, 7.87, 40.66], [0.17, 7.96, 40.67], [0.17, 3.8, 40.66], [3.81, 3.89, 40.66], [5.94, 1.82, 40.76], [2.01, 1.82, 40.74], [5.92, 7.64, 38.84], [5.92, 4.12, 38.84], [4.19, 1.82, 38.73], [0.27, 5.88, 38.7], [0.02, 3.85, 38.65], [3.96, 3.84, 38.65], [3.96, 7.92, 38.65], [0.02, 7.9, 38.65], [7.65, 1.82, 38.59], [3.73, 5.88, 38.55], [1.99, 0.04, 38.46], [1.99, 3.6, 38.46], [5.9, 5.86, 36.75], [1.96, 5.85, 36.65], [7.63, 7.96, 36.65], [4.2, 8.06, 36.65], [4.16, 3.7, 36.65], [7.68, 3.8, 36.65], [1.99, 1.83, 36.61], [5.94, 1.84, 36.61], [1.98, 7.91, 35.03], [1.98, 3.85, 34.95], [0.06, 1.81, 34.47], [4.05, 5.88, 35.01], [3.92, 3.88, 34.58], [0.03, 3.89, 34.57], [0.03, 7.83, 34.61], [3.93, 7.84, 34.61], [3.88, 1.81, 34.42], [7.76, 5.87, 34.94], [5.91, 7.92, 34.32], [5.91, 3.77, 34.44], [1.98, 5.81, 31.94], [5.92, 5.84, 32.58], [3.6, 7.55, 32.76], [0.36, 7.56, 32.75], [0.17, 4.27, 32.73], [3.8, 4.32, 32.75], [5.91, 1.82, 32.72], [1.97, 1.53, 32.65]], "relaxed_positions_A": [[0.01, 6.08, 7.62], [1.98, 6.08, 8.68], [0.01, 4.11, 9.04], [0.01, 8.04, 9.05], [1.97, 2.01, 9.57], [3.94, 2.03, 10.33], [1.97, 6.08, 11.02], [3.94, 6.08, 12.1], [1.97, 4.08, 12.42], [1.97, 8.08, 12.44], [3.93, 2.02, 12.65], [1.97, 2.03, 13.74], [3.93, 6.08, 14.38], [1.97, 6.08, 15.47], [0.0, 4.06, 15.74], [0.0, 0.0, 15.74], [1.97, 2.03, 16.02], [0.0, 2.03, 17.1], [1.97, 6.08, 17.74], [0.0, 6.08, 18.82], [1.97, 4.06, 19.1], [1.97, 0.0, 19.1], [0.0, 2.03, 19.38], [1.97, 2.03, 20.46], [0.0, 6.08, 21.1], [1.97, 6.08, 22.18], [0.0, 4.06, 22.46], [0.0, 0.0, 22.46], [1.97, 2.03, 22.74], [0.0, 2.03, 23.82], [1.97, 6.08, 24.46], [-0.0, 6.04, 25.61], [1.97, 4.04, 25.79], [1.96, 8.02, 25.98], [0.0, 1.98, 26.09], [1.97, 2.03, 27.16], [7.76, 5.76, 27.87], [1.99, 5.86, 28.17], [7.24, 4.12, 30.28], [0.06, 7.91, 28.93], [1.97, 1.87, 29.38], [0.01, 1.7, 30.44], [3.95, 6.08, 7.62], [5.91, 6.08, 8.68], [3.95, 4.11, 9.04], [3.94, 8.04, 9.05], [5.91, 2.01, 9.57], [0.0, 2.03, 10.33], [5.91, 6.08, 11.02], [0.01, 6.08, 12.1], [5.91, 4.08, 12.42], [5.9, 8.08, 12.44], [7.87, 2.02, 12.65], [5.9, 2.03, 13.74], [7.87, 6.08, 14.38], [5.9, 6.08, 15.47], [3.93, 4.06, 15.74], [3.93, 0.0, 15.74], [5.9, 2.03, 16.02], [3.93, 2.03, 17.1], [5.9, 6.08, 17.74], [3.93, 6.08, 18.82], [5.9, 4.06, 19.1], [5.9, 0.0, 19.1], [3.93, 2.03, 19.38], [5.9, 2.03, 20.46], [3.93, 6.08, 21.1], [5.9, 6.08, 22.18], [3.93, 4.06, 22.46], [3.93, 0.0, 22.46], [5.9, 2.03, 22.74], [3.93, 2.03, 23.82], [5.9, 6.08, 24.46], [3.93, 6.05, 25.6], [5.9, 4.02, 25.78], [5.9, -0.03, 25.82], [3.93, 1.98, 26.08], [5.9, 2.0, 27.16], [4.09, 5.79, 27.86], [5.92, 5.96, 29.22], [4.52, 4.12, 30.17], [3.88, 7.91, 28.97], [5.89, 1.77, 29.38], [3.9, 1.7, 30.48], [1.99, 7.86, 42.86], [1.99, 3.83, 42.86], [0.04, 1.79, 42.71], [3.98, 5.84, 42.71], [3.95, 3.82, 42.69], [0.04, 3.81, 42.69], [0.04, 7.88, 42.69], [3.95, 7.87, 42.69], [3.95, 1.79, 42.65], [0.01, 5.84, 42.65], [5.93, 7.89, 42.65], [5.93, 3.8, 42.65], [1.99, 5.84, 40.88], [5.92, 5.84, 40.89], [3.81, 7.82, 40.74], [0.17, 7.92, 40.75], [0.17, 3.76, 40.74], [3.81, 3.85, 40.74], [5.94, 1.78, 40.84], [2.01, 1.78, 40.82], [5.92, 7.6, 38.92], [5.92, 4.08, 38.92], [4.19, 1.78, 38.81], [0.28, 5.84, 38.78], [0.02, 3.81, 38.73], [3.96, 3.8, 38.73], [3.96, 7.88, 38.73], [0.02, 7.86, 38.73], [7.65, 1.78, 38.68], [3.73, 5.84, 38.63], [1.99, 0.0, 38.54], [1.99, 3.56, 38.54], [5.9, 5.84, 36.8], [1.95, 5.85, 36.71], [7.62, 7.88, 36.71], [4.21, 8.02, 36.71], [4.23, 3.66, 36.7], [7.61, 3.79, 36.71], [1.99, 1.78, 36.65], [5.95, 1.78, 36.68], [1.97, 7.84, 35.12], [1.98, 3.85, 35.15], [0.08, 1.79, 34.63], [4.07, 5.84, 35.03], [3.9, 3.85, 34.67], [0.04, 3.86, 34.66], [0.03, 7.83, 34.66], [3.91, 7.84, 34.67], [3.84, 1.79, 34.51], [7.74, 5.84, 34.88], [5.91, 7.95, 34.41], [5.91, 3.76, 34.36], [1.93, 5.87, 32.05], [5.8, 5.87, 32.83], [3.64, 7.5, 32.84], [0.38, 7.64, 32.82], [0.45, 4.0, 32.82], [3.58, 4.17, 32.83], [5.91, 1.81, 32.73], [1.94, 1.76, 32.68]], "largest_force_eV_per_A": 0.052}, "notes_on_the_results": {"warnings": ["The joined cell has rearranged, moving an atom of Ag in AgCuS by 1.3 Å, and another search could end elsewhere.", "The crystals have begun to react or mix, and the values include that. These atoms have lost at least half of their shortest bonds to their own crystal, and are bonded to the other: 1 Sr of SrNbO₃ (from O to Ag).", "Alone, the slab of AgCuS has rearranged, moving an atom of Cu by 1.9 Å. Its bare levels are that slab's, and the work is measured against it."]}, "run_times": ["structure search with the learned potential PET-MAD and D3 (144 atoms): 490 s on 16 vCPUs (AMD EPYC).", "r²SCAN+rVV10 potentials and edges of a bulk crystal in our DFT code (6 atoms): 9 s on 16 vCPUs (AMD EPYC).", "HSE06 band edges of a bulk crystal in our DFT code (6 atoms): 13 s on 16 vCPUs (AMD EPYC).", "r²SCAN+rVV10 relaxation of a slab in our DFT code, 4 runs (60 to 144 atoms): 60 to 1,258 s each on 16 vCPUs (AMD EPYC).", "r²SCAN+rVV10 single point of a slab in our DFT code, 4 runs (60 to 144 atoms): 68 to 556 s each on 16 vCPUs (AMD EPYC).", "r²SCAN+rVV10 relaxation of a slab in our DFT code, 3 runs (60 to 144 atoms): 234 to 1,775 s each on 16 vCPUs (AMD EPYC, Intel Xeon).", "r²SCAN+rVV10 single point of a slab in our DFT code, 3 runs (60 to 144 atoms): 131 to 1,841 s each on 16 vCPUs (AMD EPYC)."]}